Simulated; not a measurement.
{"film": "amorphous InGaZnO₄ of low density (5.24 g/cm³)", "defect": "one added F", "series": "Added F atoms in amorphous InGaZnO₄ of low density (5.24 g/cm³), from site to site", "method": "Plane-wave PAW DFT in our DFT code, at the one k-point (¼, ¼, ¼) and at the film's own fixed lattice. r²SCAN found the structures, with the middle of a smooth cutoff at 330 eV in the searches and then at 540 eV. HSE06, DD-PBE0 and HISS are single points at those structures, at 510 eV. DD-PBE0 has 1/ε∞ = 0.307 of exact exchange, by the film's calculated ε∞, and HISS is a double range-separated hybrid. An even number of electrons was relaxed without spin, and then tested for a lower magnetic state in r²SCAN, but not in the hybrids. \"HSE06, relaxed\" is no single point, but has each structure converged again in HSE06. At each charge DFT relaxed starting structures about the site. Where a first round of those gave a form of the wanted sort, with an even number of electrons, a learned potential proposed more. The lowest form of that sort was taken, which needn't be the lowest in the cell. Where hops were searched, it then settled, step by step, into any lower minimum that it reaches with its charge kept, either over less than 0.2 eV or, if that minimum is no hop away, by a way no higher than its lowest hop. The film wasn't annealed about it. Only the ion F⁻ was searched, between the film's atoms or in the place of an O that it pushes out. The first starts lay within about 3.5 Å of the chosen O, and were followed wherever they relaxed to. A hop moves the defect by over 1.5 Å, or changes which anions are bonded to each other. It keeps its charge all the way, and in r²SCAN has a barrier back of at least 0.15 eV. Ways on which the charge leaves for a band weren't aimed at, and don't count. A move of under 2.5 Å counts only if the ion both loses a metal and gains one. Changing places with an O was hardly searched. A hop may only cross the void that it's in, and leaving that can take several times as much, so the lowest doesn't show how mobile it is. A hop's barrier is r²SCAN's highest saddle over the start, with no zero-point energy or correction for images. Where it has several, those within 0.1 eV of that one were tested too, and some lower ones, as where its prefactor is large. Its rate adds the waiting time over any of them that lengthens the wait by a quarter or more in some method. An untested one may still be the slowest. A rate is along that one way, and counts no time in any minimum but the start. A hop's end may fall further. A single hop may be undone, so these aren't the activation energies of diffusion. Climbing-image nudged elastic bands (NEBs) ran towards the likeliest neighbouring minima. A saddle was sought at each hump, and any that converged was relaxed down both sides, until saddles, or NEBs with no hump, joined the two ends, or a few rounds had run. The lowest hops found are given, with each sort of end in turn. Rates are from harmonic transition-state theory with quantum modes and no thermal expansion, times Skodje and Truhlar's tunnelling factor for a parabolic barrier. A prefactor is one saddle's rate divided by exp(−barrier/kT), so it includes the zero-point energy, which the barrier leaves out. Every method's rate has r²SCAN's prefactor, in which any other mode within 15 cm⁻¹ of zero counts as 15. The modes are the whole cell's, at the lower cutoff. Structures and charges are r²SCAN's. A way that was still unjoined after a few rounds of NEBs was dropped, unless those put it under every joined hop, in which case more were run. In, Ga and Zn count as bonded to O, F or N within 2.65, 2.35 and 2.5 Å, and to Cl within 0.35 more. Two anions are bonded within 2.1 Å, or 2.3 with Cl. A metal's count of O leaves out an added O₂. Its bond to O is broken or made if it passes that length by 0.15 Å on both sides.", "film's_making": "The film is modelled by 8 cubic, periodic and stoichiometric cells of 168 atoms, with no surface and no hydrogen of their own. A learned potential cooled each from a melt, at 10 K/ps from 1,900 to 700 K, in a swollen box that it then released, which left it less dense, with wider voids. r²SCAN relaxed the cells to zero pressure, though a cube keeps a shear stress of about 1 GPa, and aged them: it put a vacancy (neutral, and +2) or a proton at each O, or a hydride beside each metal atom, relaxed, undid that and relaxed again, and kept any form that was over 0.04 eV lower with no O–O or metal–metal bond. A wider search can still find lower ones. A sputtered or ALD film isn't made so, and its structure may differ.", "known_errors": "At 14 sites of seven such defects in two compositions, r²SCAN's search was repeated with about twice the starts and paths. Two, of F and Cl in an O's place, found lower starts and hadn't ended. Of the others' 14 lowest barriers, eight stayed within 0.05 eV, and six fell, by 3 to 23%, so a lower hop is often missed. Converged again in cells four times as large, in r²SCAN at the lower cutoff, 13 barriers moved by 0.06 eV (root mean square; 4% of their mean), and one of them by about 20%. Another, which moves 26 atoms, didn't converge there. At the same structures, 94 r²SCAN barriers, none of them O₂'s, differed in VASP by 0.05 eV (root mean square; 4% of their mean), and the oxide ion's by 9%. Against the RPA at the same structures, 131 barriers of F, Cl, N₂ and the oxide ion differed by 8% in r²SCAN, 4% in HSE06, 5% in DD-PBE0 and 14% in HISS (root mean squares, over their mean of 1.3 eV). These defects' prefactors weren't tested, and nor was the harmonic approximation.", "lab_check": "We know of no measured barrier or rate that is surely this defect's, so these values are unchecked.", "cell": {"atoms": "In24 Ga24 Zn24 O96", "side_Å": 13.5, "film's_density_g/cm³": 5.24}, "site": "cell 4, site 124, an O that was chosen at random, apart from its cell's others, though its defect then led to a lower form of the cell", "charges": [{"charge": "−1", "start": {"it_is": "a fluoride ion", "its_anions": [{"atom": "F", "its_metals_(and_how_many_O_each_has)": "Zn at 2.05 Å (4 O), In at 2.18 Å (4 O)", "Bader_charge_e": -0.79}]}, "search": "21 relaxations at neighbouring places, 30 NEBs and 32 saddles, some of which may be the same, with some steps of its lowest way taken from another search in this cell, whose relaxations and NEBs aren't in these counts", "hops": [{"hop": "F moves to another place", "its_move_Å": 2.51, "its_metals": {"kept": "Zn", "lost": "In", "gained": "InGa"}, "saddles_on_the_way": 2, "film's_change": {"furthest_move": "F by 2.51 Å", "move_over_0.5_Å": "1 F, 1 Zn, 7 O and 2 In", "bonds_broken": "2 In–O and 2 Zn–O", "bonds_made": "2 In–O and 1 Zn–O"}, "saddle": {"its_unstable_mode_moves_most": "F", "its_anions": [{"atom": "F", "its_metals_(and_how_many_O_each_has)": "Zn at 2.05 Å (4 O), Ga at 2.32 Å (4 O)", "Bader_charge_e": -0.82}], "atoms_within_3.5_Å_of_the_moving_F_xyz": "F 0.00 0.00 0.00; Zn 0.03 -1.81 -0.95; Ga 1.25 1.70 0.96; In 1.05 0.92 -2.31; O 2.37 0.26 1.28; O 0.99 2.41 -0.72; O 1.64 -2.20 0.21; O -0.16 -0.82 -2.65; O -0.05 1.95 2.26; Zn -1.85 1.44 1.86; O -2.89 0.24 0.83; In 1.52 -1.50 2.18; O -2.07 -2.17 -0.99; In 3.28 -0.83 -0.31", "imaginary_wavenumber_cm⁻¹": 86}, "end": {"it_is": "a fluoride ion", "its_anions": [{"atom": "F", "its_metals_(and_how_many_O_each_has)": "Ga at 2.20 Å (4 O), In at 2.20 Å (4 O), Zn at 2.38 Å (4 O)", "Bader_charge_e": -0.81}]}, "end_over_the_start_eV": {"r²SCAN": 0.88, "HSE06": 0.9, "DD-PBE0": 0.87, "HISS": 0.9}, "barrier_eV": {"r²SCAN": 1.06, "HSE06": 1.1, "DD-PBE0": 1.09, "HISS": 1.1, "HSE06, relaxed": 1.1}, "barrier's_range_across_methods": {"eV": 0.05, "percent_of_their_mean": 4}, "zero-point_change_eV": 0.04, "rates": {"100 °C": {"prefactor_THz": 2.0, "log10_of_the_rate_per_second": {"r²SCAN": -2.0, "HSE06": -2.6, "DD-PBE0": -2.5, "HISS": -2.6, "HSE06, relaxed": -2.5}, "range_in_decades": 0.6}, "250 °C": {"prefactor_THz": 2.4, "log10_of_the_rate_per_second": {"r²SCAN": 2.2, "HSE06": 1.8, "DD-PBE0": 1.8, "HISS": 1.8, "HSE06, relaxed": 1.8}, "range_in_decades": 0.4}, "400 °C": {"prefactor_THz": 2.7, "log10_of_the_rate_per_second": {"r²SCAN": 4.5, "HSE06": 4.2, "DD-PBE0": 4.2, "HISS": 4.2, "HSE06, relaxed": 4.2}, "range_in_decades": 0.3}}, "notes": ["At the end, relaxing in HSE06 led to another structure, with a move of 0.9 Å, so that has no value."]}, {"hop": "F moves to another place", "its_move_Å": 4.24, "its_metals": {"kept": "none", "lost": "InZn", "gained": "In2"}, "saddles_on_the_way": 1, "film's_change": {"furthest_move": "F by 4.24 Å", "move_over_0.5_Å": "1 F, 4 O and 1 In", "bonds_broken": "1 In–O", "bonds_made": "2 In–O"}, "saddle": {"its_unstable_mode_moves_most": "F", "its_anions": [{"atom": "F", "its_metals_(and_how_many_O_each_has)": "In at 2.22 Å (5 O), In at 2.35 Å (4 O), Zn at 2.48 Å (4 O)", "Bader_charge_e": -0.8}], "atoms_within_3.5_Å_of_the_moving_F_xyz": "F 0.00 0.00 0.00; In 1.73 0.45 -1.32; In -1.30 -1.24 -1.52; Zn 0.85 -2.33 -0.06; O 0.75 -1.53 -1.83; O 1.81 2.06 0.26; O -1.23 -2.57 0.12; O -2.16 -0.22 2.00; O 0.79 1.99 -2.27; Zn -1.06 1.03 2.92; O -2.86 0.00 -1.81; Ga 2.16 1.80 2.00", "imaginary_wavenumber_cm⁻¹": 88}, "end": {"it_is": "a fluoride ion", "its_anions": [{"atom": "F", "its_metals_(and_how_many_O_each_has)": "In at 2.14 Å (4 O), In at 2.39 Å (5 O)", "Bader_charge_e": -0.81}]}, "end_over_the_start_eV": {"r²SCAN": 0.86, "HSE06": 1.0, "DD-PBE0": 1.07, "HISS": 1.21, "HSE06, relaxed": 0.99}, "barrier_eV": {"r²SCAN": 1.23, "HSE06": 1.34, "DD-PBE0": 1.42, "HISS": 1.58, "HSE06, relaxed": 1.33}, "barrier's_range_across_methods": {"eV": 0.36, "percent_of_their_mean": 26}, "zero-point_change_eV": -0.04, "rates": {"100 °C": {"prefactor_THz": 16.0, "log10_of_the_rate_per_second": {"r²SCAN": -3.4, "HSE06": -4.9, "DD-PBE0": -6.0, "HISS": -8.2, "HSE06, relaxed": -4.7}, "range_in_decades": 4.8}, "250 °C": {"prefactor_THz": 13.0, "log10_of_the_rate_per_second": {"r²SCAN": 1.3, "HSE06": 0.2, "DD-PBE0": -0.5, "HISS": -2.1, "HSE06, relaxed": 0.3}, "range_in_decades": 3.4}, "400 °C": {"prefactor_THz": 12.0, "log10_of_the_rate_per_second": {"r²SCAN": 3.9, "HSE06": 3.1, "DD-PBE0": 2.5, "HISS": 1.2, "HSE06, relaxed": 3.2}, "range_in_decades": 2.7}}}], "barriers_of_the_other_hops_that_were_found,_in_r²SCAN_at_the_lower_cutoff_eV": [1.3, 1.58, 1.92, 2.27, 2.38]}], "note_on_the_runs": "A run of rough relaxations has up to four, with the time of all and the steps of the longest.", "run_times": ["rough r²SCAN relaxations of a search, in our DFT code, 24 runs (169 atoms): 208 to 2,642 s each on 4 vCPUs (AMD EPYC, Intel Xeon).", "rough r²SCAN bands, with their saddles and descents, in our DFT code, 100 runs (169 atoms): 217 to 5,691 s each on 4 vCPUs (AMD EPYC, Intel Xeon).", "r²SCAN saddle search and single point, in our DFT code, 2 runs (169 atoms): 239 to 481 s each on 8 vCPUs (AMD EPYC, Intel Xeon).", "single points in HSE06, DD-PBE0, HISS, with the search for lower states, in our DFT code, 4 runs (169 atoms): 44 to 59 s each on one H100.", "HSE06 saddle search and single point, in our DFT code, 2 runs (169 atoms): 35 to 41 s each on one H100.", "r²SCAN relaxation and single point, in our DFT code, 2 runs (169 atoms): 196 to 419 s each on 8 vCPUs (AMD EPYC, Intel Xeon).", "HSE06 relaxation and single point, in our DFT code, 2 runs (169 atoms): 25 to 29 s each on one H100.", "the whole cell's rough r²SCAN force constants, by finite differences, in our DFT code, 3 runs (169 atoms): 231 to 257 s each on one H100."]}